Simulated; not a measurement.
{"film": "amorphous InGaZnO₄ (cooled at 3 K/ps)", "defect": "an added N₂ molecule", "series": "N₂ molecules in amorphous InGaZnO₄ (cooled at 3 K/ps), from site to site", "method": "Plane-wave PAW DFT in our DFT code, at the one k-point (¼, ¼, ¼) and at the film's own fixed lattice. r²SCAN found the structures, with the middle of a smooth cutoff at 330 eV in the searches and then at 540 eV. HSE06, DD-PBE0 and HISS are single points at those structures, at 510 eV. DD-PBE0 has 1/ε∞ = 0.275 of exact exchange, by the film's calculated ε∞, and HISS is a double range-separated hybrid. An even number of electrons was relaxed without spin, and then tested for a lower magnetic state in r²SCAN, but not in the hybrids. \"HSE06, relaxed\" is no single point, but has each structure converged again in HSE06. At each charge DFT relaxed starting structures about the site. Where a first round of those gave a form of the wanted sort, with an even number of electrons, a learned potential proposed more. The lowest form of that sort was taken, which needn't be the lowest in the cell. Where hops were searched, it then settled, step by step, into any lower minimum that it reaches with its charge kept, either over less than 0.2 eV or, if that minimum is no hop away, by a way no higher than its lowest hop. The film wasn't annealed about it. Only whole, neutral N₂ was searched. The first starts lay within about 3.5 Å of the chosen O, and were followed wherever they relaxed to. No dispersion correction was added, which would lower a molecule's energy in the film. Its turning and rattling are treated as harmonic vibrations, which is crude in a wide void. A formation energy counts from the free molecule at rest. The edges are from a 2×2×2 mesh through Γ. Electrons that spread over more than a quarter of the atoms are the band's, and give no value. Atoms' charges and spins, lengths and harmonic wavenumbers are r²SCAN's, the last with all but the defect's own atoms held. A free energy adds the ideal gases, those atoms' modes and an O₂'s spin states, less the chosen O's three modes for each O of the film that those atoms include or replace, and no other change in the film's vibrations or edges. To see whether the glass itself had relaxed, each of r²SCAN's forms was undone and relaxed, which can miss a gain. A form one hop away wasn't, and may include one. It's the end of a hop that was recorded, and others may end lower. In, Ga and Zn count as bonded to O, F or N within 2.65, 2.35 and 2.5 Å, and to Cl within 0.35 more. Two anions are bonded within 2.1 Å, or 2.3 with Cl. A metal's count of O leaves out an added O₂. Its bond to O is broken or made if it passes that length by 0.15 Å on both sides. Coordinates are in Å from the middle of the defect's anions, or from the O that has most of a lone hole, as are a form's distances to the chosen site and to other forms. The film's change leaves out any atom that is added or taken out, with its bonds.", "film's_making": "The film is modelled by 8 cubic, periodic and stoichiometric cells of 168 atoms, with no surface and no hydrogen of their own. A learned potential cooled each from a melt, at 3 K/ps from 1,900 to 700 K, at no pressure. r²SCAN relaxed the cells to zero pressure, though a cube keeps a shear stress of about 1 GPa, and aged them: it put a vacancy (neutral, and +2) or a proton at each O, or a hydride beside each metal atom, relaxed, undid that and relaxed again, and kept any form that was over 0.04 eV lower with no O–O or metal–metal bond. A wider search can still find lower ones. A sputtered or ALD film isn't made so, and its structure may differ.", "known_errors": "At 30 sites of ten such defects in three compositions, r²SCAN's search was repeated with up to twice the starts and other random shakes. Of their 55 forms, 51 kept their energy within 0.05 eV. The other four differed by 0.3 to 0.5 eV (20 to 35% of r²SCAN's mean gap), two each way, so a search can miss a lower form. In cells four times as large, relaxed again in r²SCAN at the lower cutoff and with no new search, 55 formation energies moved by 0.13 eV, and 39 levels by 0.12 (root mean squares; both about 9% of that gap). Those of charged added O, of two holes and of two trapped electrons moved by up to 0.5. At the same structures, 16 r²SCAN levels differed in VASP by 0.04 eV, and 47 formation energies by 0.08 (root mean squares; 3 and 6% of that gap).", "lab_check": "No energy or level of this defect in an amorphous film was compared with a measurement, so those and their trends with composition are unchecked.", "cell": {"atoms": "In24 Ga24 Zn24 O96", "side_Å": 12.85, "film's_density_g/cm³": 5.88}, "site": "cell 3, site 87, an O that was chosen beside its cell's widest void", "cell's_gap_eV": {"r²SCAN": 1.47, "HSE06": 2.58, "DD-PBE0": 3.52, "HISS": 3.5, "HSE06, relaxed": 2.67}, "charges": [{"charge": "0", "starting_structures": "27", "it_is": "an N₂ molecule", "bonds": ["N–N at 1.097 Å"], "its_anions": [{"atom": "N", "its_metals_(and_how_many_O_each_has)": "none", "Bader_charge_e": -0.03}, {"atom": "N", "its_metals_(and_how_many_O_each_has)": "none", "Bader_charge_e": -0.07}], "from_the_chosen_site_Å": 2.19, "film's_change": {"furthest_move": "Zn by 0.62 Å", "move_over_0.5_Å": "1 Zn, 2 O and 1 Ga", "bonds_broken": "1 Ga–O and 1 Zn–O", "bonds_made": "1 In–O and 2 Zn–O"}, "its_own_atoms'_wavenumbers_cm⁻¹": [2350, 278, 223, 187, 179, 110], "formation_energy_eV": {"r²SCAN": 0.92, "HSE06": 1.29, "DD-PBE0": 1.23, "HISS": 1.04, "HSE06, relaxed": 1.28}, "to_add_for_a_free_energy_eV": {"against": "1 bar of N₂"}}], "notes": ["At charge 0, the film doesn't go back once the defect is undone, but in r²SCAN stays 0.08 eV over where it began."], "note_on_the_runs": "A run of rough relaxations has up to four, with the time of all and the steps of the longest.", "run_times": ["rough r²SCAN relaxations of a search, in our DFT code, 8 runs (168 to 170 atoms): 122 to 4,009 s each on 4 vCPUs (AMD EPYC, Intel Xeon).", "relaxations with a learned potential, and not DFT (170 atoms): 7 s on one shared H100.", "r²SCAN relaxation and single point, in our DFT code, 3 runs (168 to 170 atoms): 168 to 224 s each on 8 vCPUs (AMD EPYC).", "single points in HSE06, DD-PBE0, HISS, with the search for lower states, in our DFT code (170 atoms): 46 s on one H100.", "HSE06 relaxation and single point, in our DFT code (170 atoms): 31 s on one H100.", "r²SCAN force constants by finite differences, in our DFT code, 2 runs (168 to 170 atoms): 412 to 474 s each on 8 vCPUs (AMD EPYC, Intel Xeon).", "the molecule N₂ in each method, with its modes, in our DFT code (2 atoms): 189 s on 8 vCPUs (AMD EPYC).", "rough r²SCAN relaxations of a search, in our DFT code (168 atoms): 49 s on 8 vCPUs (AMD EPYC).", "single points in HSE06, DD-PBE0, HISS, with the search for lower states, in our DFT code (168 atoms): 37 s on one H200.", "HSE06 relaxation and single point, in our DFT code (168 atoms): 23 s on one H200.", "single points in r²SCAN, HSE06, DD-PBE0, HISS, with the search for lower states, in our DFT code (168 atoms): 117 s on one H200.", "single points in HSE06, with the search for lower states, in our DFT code (168 atoms): 40 s on one H200."]}